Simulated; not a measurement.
{"series": "Ordered monolayers: R–COOH → RCOO* + ½ H₂; bare Re(0001); 4.36 molecules per nm²", "what_changes": "the tail", "about": "These values are gathered from the members' own records, and the series may have further members that aren't given here. A pair of members is compared in the methods that have both. The methods disagree on it if two put it in opposite orders, each by more than any stated margin, and it's otherwise too close to tell if one is within that margin. Signs are counted likewise. A percentage is null where the mean size is within the margin. Agreement between methods doesn't show that they're right.", "quantities": [{"quantity": "the energy of the equation, per molecule, in eV", "methods_and_checks": ["Plane-wave PAW DFT in VASP 6.6.1, at 0 K with no vibrations. rev-vdW-DF2 relaxed the structures, and r²SCAN+rVV10, optB88-vdW and BEEF-vdW are single points on those. These calculations missed our marks against measured monolayers, as their changes of work function are off by 69 to 87%, mostly too negative, and their energies are unchecked. A second, harder search of 55 random layers found a packing over 0.1 eV lower for 3 of them, by up to 0.3 eV (16%). It moved their changes of work function, which depend strongly on the packing, by about 0.14 eV (12%) on average, and by up to 1.6 eV."], "members": [{"member": "R = butyl", "rev-vdW-DF2": -1.8, "r²SCAN+rVV10": -1.94, "optB88-vdW": -2.0, "BEEF-vdW": -1.37}, {"member": "R = phenyl", "note": "A ring has leant over, and binds the metal through its own carbons, so its values are unlike an upright layer's, which in BEEF-vdW is often the lower.", "rev-vdW-DF2": -1.81, "r²SCAN+rVV10": -2.07, "optB88-vdW": -1.81, "BEEF-vdW": -0.91}, {"member": "R = octyl", "rev-vdW-DF2": -2.07, "r²SCAN+rVV10": -2.21, "optB88-vdW": -2.4, "BEEF-vdW": -1.67}, {"member": "R = dodecyl", "rev-vdW-DF2": -2.38, "r²SCAN+rVV10": -2.54, "optB88-vdW": -2.85, "BEEF-vdW": -1.88}, {"member": "R = octadecyl", "rev-vdW-DF2": -2.9, "r²SCAN+rVV10": -3.02, "optB88-vdW": -3.59, "BEEF-vdW": -2.34}], "agreement": {"margin": 0.1, "all methods": {"on_each_member's_sign": {"agree": 5, "disagree": 0}, "on_each_pair's_order": {"agree": 9, "disagree": 1}}, "r²SCAN+rVV10 against rev-vdW-DF2": {"on_each_member's_sign": {"agree": 5, "disagree": 0}, "on_each_pair's_order": {"agree": 9, "disagree": 0, "too_close_to_tell": 1}, "mean_difference": -0.164, "mean_absolute_difference_as_percent_of_the_mean_size": 7.5, "mean_absolute_difference_in_changes_between_members_as_percent_of_their_mean_size": 10.8}, "optB88-vdW against rev-vdW-DF2": {"on_each_member's_sign": {"agree": 5, "disagree": 0}, "on_each_pair's_order": {"agree": 9, "disagree": 0, "too_close_to_tell": 1}, "mean_difference": -0.338, "mean_absolute_difference_as_percent_of_the_mean_size": 15.4, "mean_absolute_difference_in_changes_between_members_as_percent_of_their_mean_size": 59.6}, "BEEF-vdW against rev-vdW-DF2": {"on_each_member's_sign": {"agree": 5, "disagree": 0}, "on_each_pair's_order": {"agree": 9, "disagree": 0, "too_close_to_tell": 1}, "mean_difference": 0.558, "mean_absolute_difference_as_percent_of_the_mean_size": 25.5, "mean_absolute_difference_in_changes_between_members_as_percent_of_their_mean_size": 40.8}}}, {"quantity": "the change of work function, in eV", "methods_and_checks": ["Plane-wave PAW DFT in VASP 6.6.1, at 0 K with no vibrations. rev-vdW-DF2 relaxed the structures, and r²SCAN+rVV10, optB88-vdW and BEEF-vdW are single points on those. These calculations missed our marks against measured monolayers, as their changes of work function are off by 69 to 87%, mostly too negative, and their energies are unchecked. A second, harder search of 55 random layers found a packing over 0.1 eV lower for 3 of them, by up to 0.3 eV (16%). It moved their changes of work function, which depend strongly on the packing, by about 0.14 eV (12%) on average, and by up to 1.6 eV."], "members": [{"member": "R = butyl", "rev-vdW-DF2": -1.55, "r²SCAN+rVV10": -1.63, "optB88-vdW": -1.49, "BEEF-vdW": -1.42}, {"member": "R = phenyl", "note": "A ring has leant over, and binds the metal through its own carbons, so its values are unlike an upright layer's, which in BEEF-vdW is often the lower.", "rev-vdW-DF2": -1.47, "r²SCAN+rVV10": -1.54, "optB88-vdW": -1.41, "BEEF-vdW": -1.33}, {"member": "R = octyl", "rev-vdW-DF2": -1.82, "r²SCAN+rVV10": -1.91, "optB88-vdW": -1.75, "BEEF-vdW": -1.68}, {"member": "R = dodecyl", "rev-vdW-DF2": -1.73, "r²SCAN+rVV10": -1.83, "optB88-vdW": -1.67, "BEEF-vdW": -1.6}, {"member": "R = octadecyl", "rev-vdW-DF2": -1.7, "r²SCAN+rVV10": -1.79, "optB88-vdW": -1.63, "BEEF-vdW": -1.55}], "agreement": {"margin": 0.3, "all methods": {"on_each_member's_sign": {"agree": 5, "disagree": 0}, "on_each_pair's_order": {"agree": 1, "disagree": 0, "too_close_to_tell": 9}}, "r²SCAN+rVV10 against rev-vdW-DF2": {"on_each_member's_sign": {"agree": 5, "disagree": 0}, "on_each_pair's_order": {"agree": 1, "disagree": 0, "too_close_to_tell": 9}, "mean_difference": -0.086, "mean_absolute_difference_as_percent_of_the_mean_size": 5.2, "mean_absolute_difference_in_changes_between_members_as_percent_of_their_mean_size": null}, "optB88-vdW against rev-vdW-DF2": {"on_each_member's_sign": {"agree": 5, "disagree": 0}, "on_each_pair's_order": {"agree": 1, "disagree": 0, "too_close_to_tell": 9}, "mean_difference": 0.064, "mean_absolute_difference_as_percent_of_the_mean_size": 3.9, "mean_absolute_difference_in_changes_between_members_as_percent_of_their_mean_size": null}, "BEEF-vdW against rev-vdW-DF2": {"on_each_member's_sign": {"agree": 5, "disagree": 0}, "on_each_pair's_order": {"agree": 1, "disagree": 0, "too_close_to_tell": 9}, "mean_difference": 0.138, "mean_absolute_difference_as_percent_of_the_mean_size": 8.3, "mean_absolute_difference_in_changes_between_members_as_percent_of_their_mean_size": null}}}]}